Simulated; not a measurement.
{"material": "Im-3m Nb(110) on F-43m ThNiSn(110)", "family": "metals on semiconductors and insulators", "design": {"substrate": "ThNiSn", "film": "Nb", "fit": 1}, "method": "One abrupt interface between two stoichiometric slabs in vacuum, at 0 K, with the film strained to the substrate. Indices are on the axes of each space group's standard setting. Each crystal was relaxed beforehand in r²SCAN+rVV10 in VASP. The learned potential PET-MAD ranked its faces and endings, and with D3 chose the arrangement, and but for magnetic metals and some other magnets set the film's thinning and inner displacements and each slab's far face, which DFT holds as they are. r²SCAN+rVV10 in our DFT code (PAW, 480 eV, dipole correction) relaxed up to 6 Å on each side of the interface, and the same atoms of each slab alone, for up to three pairs of endings. The values are those of the pair with the highest work of separation less the cost of its two cuts, which is the potential's less what the bare slabs gain in DFT. Band edges are those of the unstrained bulk crystals in HSE06, plus any spin–orbit shift from r²SCAN in VASP, lined up by the atoms' potentials in each slab's middle, and followed to the interface along any field there.", "check_against_measurements": {"summary": "The barriers were compared with published measurements on 249 pairs, whatever face was measured and with a pair's two barriers related by its measured gap, and were 0.45 eV off for electrons and 0.53 for holes (root mean square), with the largest misses on wide gaps. Their differences between two substrates under one metal beat predicting none, though for electrons only narrowly without the gaps of over 5 eV, but those between two metals on one substrate didn't: they were 0.44 eV off against 0.38, though 70% of those measured at 0.2 eV or more had the right sign. The works were compared with those of 62 pairs, mostly from liquid drops on ceramics or glass and then raised by 28% (the median by which the solid metals' calculated surface energies exceed their liquids' measured surface tensions), and were 0.76 J/m² too high on average, most of all on nitrides, SiC and diamond, and their differences were worse than predicting none (1.04 against 0.54 J/m²). The dipole is unchecked. Where two metals' barriers were calculated to differ by 0.65 eV or more, the measured difference was typically a third of that, so a ranking of metals is the calculation's, and may not hold in real contacts. The 25 electron barriers that were calculated at 0.6 eV or less, with 1.5 eV or more for holes, were 0.5 eV too low on average. About a fifth of the library was added after this comparison: most of its magnets, ordered alloys and semimetals, every crystal of over 24 atoms, and those with Pr, Nd or a noble gas. Eleven electron barriers with those metals, seven of them Cr's, were then 0.77 eV off, or 0.43 without Cr on BN, which was 2.2 eV too low. Three more were stopped unfinished.", "properties": {"electron barrier": {"bar": "missed, with an error in a change of substrate of 0.63 eV, against a bar of 0.40 and 1.31 for predicting no change", "least_change_taken_as_resolved": "0.65 eV"}, "hole barrier": {"bar": "missed, with an error in a change of substrate of 0.80 eV, against a bar of 0.40 and 1.71 for predicting no change", "least_change_taken_as_resolved": "0.8 eV"}}, "failed": {"a barrier's change between two metals on one substrate": "an error of 0.44 eV, against a bar of 0.40 and 0.38 for predicting no change", "work of separation": "an error in a change of 1.04 J/m², against a bar of 0.45 and 0.54 for predicting no change"}}, "known_limit": "Against measurements of liquid metals on crystals with a gap, this method's works of separation did worse than predicting no change. They are those of ideal, clean faces, and can be many times the measured ones, above all on diamond, SiC and nitrides. Our DFT code often warns that a k-mesh, which is shifted off Γ, lacks the crystal's symmetry. For 107 bulk crystals with that warning, the HSE06 gaps were within 0.1 eV of VASP's. Its effect on the slabs is untested.", "warnings": ["Nothing tests how far the two crystals would react in time, or whether this interface could be grown. Other faces, endings or oxygen contents can give very different values."], "caution": "Some of these results are doubtful; see the notes after them.", "substrate": {"formula": "ThNiSn", "space_group": "F-43m", "lattice_lengths_A": [6.542, 6.542, 6.542], "face": "(110)", "cells_in_the_ending": 1, "outer_planes_before_relaxing": "ThNiSn, ThNiSn at 2.3 Å", "on_the_relaxed_bare_face": "each element's outermost atom lies at a depth of 0.0 Å for Sn, 0.1 Å for Th and 0.3 Å for Ni", "hse06_gap_eV": 0.23, "r2scan_rvv10_gap_without_spin_orbit_coupling_eV": 0.43, "spin_orbit_coupling_included": true, "bare_ionisation_energy_eV": 3.73, "bare_electron_affinity_eV": 3.5}, "film": {"formula": "Nb", "space_group": "Im-3m", "lattice_lengths_A": [3.294, 3.294, 3.294], "face": "(110)", "cells_in_the_ending": 1, "outer_planes_before_relaxing": "Nb, Nb at 2.3 Å", "note": "The lattice lengths are the unstrained crystal's, and the bare levels the strained film's.", "bare_work_function_eV": 4.73}, "fit": "4 cells of Nb(110) on 1 of ThNiSn(110), with [1-10] along [1-10], in 30.3 Å² and 50 atoms; the film is strained by −0.7% and −0.7% in the plane and +1.2% along its normal", "values": {"electron_barrier_eV": -0.07, "hole_barrier_eV": 0.3, "work_of_separation_J_per_m2": 3.35, "shortest_distance_across_A": 2.58, "interface_dipole_eV": 1.3}, "standard_errors": {"electron_barrier_eV": 0.2, "hole_barrier_eV": 0.2, "interface_dipole_eV": 0.2}, "definitions": {"electron_barrier_eV": "The substrate's conduction edge less the Fermi level.", "hole_barrier_eV": "The Fermi level less the substrate's valence edge.", "work_of_separation_J_per_m2": "The energy to part the interface into two relaxed slabs, with the film still strained.", "shortest_distance_across_A": "The shortest distance between an atom of the substrate and one of the film.", "interface_dipole_eV": "How far joining raises the film's levels against the substrate's, from where a common vacuum level puts them.", "standard_errors": "Rough allowances for tied endings, a field in a slab, charge in r²SCAN's bands or a semimetal's gap on the k-mesh. They aren't statistical, and leave out the method's own error."}, "search": ["the learned potential PET-MAD, with D3's dispersion, relaxed 32 placings, and has a work of separation of 3.30 J/m² for this one", "ThNiSn ends, before relaxing and in one cell of its face, in ThNiSn, ThNiSn at 2.3 Å"], "other_endings": [], "bonding": "shortest distance across 2.58 Å (Nb–Ni, the film's atom first); contacts within 1.17 times their covalent radii and 0.7 Å of both atoms' shortest: Nb–Ni 13.2 per nm² at 2.58–3.18 Å, Nb–Sn 13.2 per nm² at 2.92–3.16 Å, Nb–Th 6.6 per nm² at 3.03–3.14 Å", "structure": {"cell_A": [[4.626, 0.0, 0.0], [0.0, 6.542, 0.0], [0.0, 0.0, 46.08]], "symbols": "Th Ni Sn Th Ni Sn Th Ni Sn Th Ni Sn Th Ni Sn Th Ni Sn Th Ni Sn Th Ni Sn Th Ni Sn Th Ni Sn Nb Nb Nb Nb Nb Nb Nb Nb Nb Nb Nb Nb Nb Nb Nb Nb Nb Nb Nb Nb", "substrate_atoms": 30, "positions_from_the_learned_potential_A": [[2.31, 3.35, 6.86], [4.62, 1.61, 7.0], [2.31, 0.12, 6.74], [4.62, 0.03, 9.07], [2.31, 4.89, 9.1], [0.0, 3.31, 9.11], [2.31, 3.27, 11.42], [4.63, 1.64, 11.42], [2.31, 0.0, 11.42], [0.0, 6.54, 13.73], [2.31, 4.91, 13.73], [0.0, 3.27, 13.73], [2.31, 3.27, 16.05], [0.0, 1.64, 16.05], [2.31, 0.0, 16.05], [0.0, 0.0, 18.36], [2.31, 4.91, 18.36], [0.0, 3.27, 18.36], [2.31, 3.27, 20.67], [0.0, 1.64, 20.67], [2.31, 0.0, 20.67], [0.0, 0.0, 22.99], [2.31, 4.91, 22.99], [0.0, 3.27, 22.99], [2.31, 3.3, 25.32], [4.62, 1.64, 25.26], [2.31, 0.01, 25.25], [4.62, 6.49, 27.48], [2.32, 4.83, 27.83], [0.0, 3.18, 27.64], [2.32, 6.44, 39.34], [2.32, 1.54, 37.09], [2.32, 6.44, 34.72], [2.31, 1.56, 32.36], [2.31, 6.46, 30.09], [0.0, 1.53, 39.34], [0.0, 3.17, 37.09], [0.0, 1.54, 34.72], [4.63, 3.19, 32.31], [4.62, 1.56, 30.14], [2.32, 3.17, 39.34], [2.32, 4.81, 37.09], [2.32, 3.17, 34.72], [2.32, 4.8, 32.34], [2.32, 3.16, 29.8], [0.0, 4.8, 39.34], [0.0, 6.44, 37.09], [0.0, 4.81, 34.72], [0.0, 6.43, 32.44], [0.01, 4.83, 30.06]], "relaxed_positions_A": [[2.31, 3.35, 6.86], [4.62, 1.61, 7.0], [2.31, 0.12, 6.74], [4.62, 0.03, 9.07], [2.31, 4.89, 9.1], [0.0, 3.31, 9.11], [2.31, 3.27, 11.42], [4.63, 1.64, 11.42], [2.31, 0.0, 11.42], [0.0, 6.54, 13.73], [2.31, 4.91, 13.73], [0.0, 3.27, 13.73], [2.31, 3.27, 16.05], [0.0, 1.64, 16.05], [2.31, 0.0, 16.05], [0.0, 0.0, 18.36], [2.31, 4.91, 18.36], [0.0, 3.27, 18.36], [2.31, 3.27, 20.67], [0.0, 1.64, 20.67], [2.31, 0.0, 20.67], [0.0, 0.0, 22.99], [2.31, 4.91, 22.99], [0.0, 3.27, 22.99], [2.31, 3.29, 25.34], [4.63, 1.65, 25.26], [2.31, 0.02, 25.25], [4.63, 6.48, 27.49], [2.31, 4.84, 27.87], [0.0, 3.17, 27.69], [2.31, 6.46, 39.32], [2.31, 1.55, 37.07], [2.31, 6.46, 34.71], [2.31, 1.58, 32.39], [2.31, 6.49, 30.12], [-0.0, 1.55, 39.32], [0.0, 3.19, 37.07], [0.0, 1.55, 34.71], [4.63, 3.21, 32.34], [4.63, 1.57, 30.17], [2.31, 3.18, 39.32], [2.31, 4.82, 37.07], [2.31, 3.19, 34.71], [2.31, 4.82, 32.35], [2.31, 3.18, 29.84], [-0.0, 4.82, 39.32], [0.0, 6.46, 37.07], [0.0, 4.83, 34.71], [0.0, 6.46, 32.43], [0.0, 4.87, 30.06]], "largest_force_eV_per_A": 0.009}, "notes_on_the_results": {"warnings": ["Alone, the slab of ThNiSn has states deep in its gap, as a face that isn't fully reconstructed does. Its bare levels, the dipole and the work may therefore be far from a real surface's, and so may the line-up where the crystals hardly bond.", "The Fermi level has reached r²SCAN's own conduction band, whose carriers hold it back, so the barriers are less sure. The edges are read just behind the relaxed atoms.", "A negative barrier's size isn't reliable, since the edges were corrected after the charge had settled, and the k-mesh misses the band's extremum. It means that there is little or no barrier, and that the other is about the gap."]}, "run_times": ["structure search with the learned potential PET-MAD and D3 (50 atoms): 92 s on 16 vCPUs (AMD EPYC).", "r²SCAN+rVV10 potentials and edges of a bulk crystal in our DFT code (3 atoms): 6 s on 16 vCPUs (AMD EPYC).", "HSE06 band edges of a bulk crystal in our DFT code (3 atoms): 14 s on 16 vCPUs (AMD EPYC).", "r²SCAN+rVV10 relaxation of a slab in our DFT code, 3 runs (20 to 50 atoms): 23 to 131 s each on 16 vCPUs (AMD EPYC).", "r²SCAN+rVV10 single point of a slab in our DFT code, 3 runs (20 to 50 atoms): 23 to 193 s each on 16 vCPUs (AMD EPYC)."]}